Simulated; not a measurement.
{"material": "P6₃/mmc MoS₂(0001) on Fd-3m Si(100)", "family": "junctions of semiconductors and insulators", "design": {"substrate": "Si", "film": "MoS2", "fit": 1}, "method": "One abrupt interface between two stoichiometric slabs in vacuum, at 0 K, with the film strained to the substrate. Indices are on the axes of each space group's standard setting. Each crystal was relaxed beforehand in r²SCAN+rVV10 in VASP. The learned potential PET-MAD ranked its faces and endings, and with D3 chose the arrangement, and but for magnetic metals and some other magnets set the film's thinning and inner displacements and each slab's far face, which DFT holds as they are. r²SCAN+rVV10 in our DFT code (PAW, 480 eV, dipole correction) relaxed up to 6 Å on each side of the interface, and the same atoms of each slab alone, for up to three pairs of endings. The values are those of the pair with the highest work of separation less the cost of its two cuts, which is the potential's less what the bare slabs gain in DFT. Band edges are those of the unstrained bulk crystals in HSE06, plus any spin–orbit shift from r²SCAN in VASP, lined up by the atoms' potentials in each slab's middle, and followed to the interface along any field there.", "check_against_measurements": {"summary": "The valence offsets were compared with published measurements on 103 pairs, whatever face was measured, and the conduction offsets on 40, many of them derived from measured gaps. They were 0.91 and 0.93 eV off (root mean square). Half of the valence offsets were within 0.38 eV, but 19 missed by over 1 eV, and the worst by 3.9 eV. Sorted afterwards, those with a face that is said to be made neutral by a partly filled plane, or with a warning of a field, did no better than predicting no change, and those with a gap of over 6 eV were about 1.2 eV off. The work and the dipole are unchecked. About a fifth of the library was added after this comparison: most of its magnets, ordered alloys and semimetals, every crystal of over 24 atoms, and those with Pr, Nd or a noble gas.", "properties": {"valence offset": {"bar": "missed, with a mean error in a change of 0.92 eV, against a bar of 0.35 and 1.76 for predicting no change", "least_change_taken_as_resolved": "0.95 eV"}, "conduction offset": {"bar": "missed, with a mean error in a change of 0.70 eV, against a bar of 0.35 and 1.42 for predicting no change", "least_change_taken_as_resolved": "0.95 eV"}}}, "known_limit": "Our DFT code often warns that a k-mesh, which is shifted off Γ, lacks the crystal's symmetry. For 107 bulk crystals with that warning, the HSE06 gaps were within 0.1 eV of VASP's. Its effect on the slabs is untested.", "warnings": ["Nothing tests how far the two crystals would react in time, or whether this interface could be grown. Other faces, endings or oxygen contents can give very different values."], "substrate": {"formula": "Si", "space_group": "Fd-3m", "lattice_lengths_A": [5.431, 5.431, 5.431], "face": "(100)", "cells_in_the_ending": 1, "outer_planes_before_relaxing": "Si, Si at 1.4 Å, Si at 2.7 Å", "hse06_gap_eV": 1.12, "r2scan_rvv10_gap_without_spin_orbit_coupling_eV": 0.72, "spin_orbit_coupling_included": false, "bare_ionisation_energy_eV": 5.14, "bare_electron_affinity_eV": 4.03}, "film": {"formula": "MoS2", "space_group": "P6_3/mmc", "lattice_lengths_A": [3.175, 3.175, 12.402], "face": "(0001)", "cells_in_the_ending": 1, "outer_planes_before_relaxing": "S, Mo at 1.6 Å", "on_the_relaxed_bare_face": "each element's outermost atom lies at a depth of 0.0 Å for S and 1.5 Å for Mo", "note": "The lattice lengths are the unstrained crystal's, and the bare levels the strained film's.", "hse06_gap_eV": 1.45, "r2scan_rvv10_gap_without_spin_orbit_coupling_eV": 1.01, "spin_orbit_coupling_included": true, "bare_ionisation_energy_eV": 5.76, "bare_electron_affinity_eV": 4.32}, "fit": "5 cells of MoS₂(0001) on 3 of Si(100), with [1-100] along [001], in 44.2 Å² and 117 atoms; the film is strained by +2.6% and −1.2% in the plane and +0.2% along its normal", "values": {"valence_offset_eV": -0.23, "conduction_offset_eV": 0.1, "work_of_separation_J_per_m2": 0.66, "shortest_distance_across_A": 2.33, "interface_dipole_eV": 0.39, "alignment": "between types I and II, as the two conduction edges are nearly level"}, "standard_errors": {}, "definitions": {"valence_offset_eV": "The film's valence edge less the substrate's.", "conduction_offset_eV": "The film's conduction edge less the substrate's.", "work_of_separation_J_per_m2": "The energy to part the interface into two relaxed slabs, with the film still strained.", "shortest_distance_across_A": "The shortest distance between an atom of the substrate and one of the film.", "interface_dipole_eV": "How far joining raises the film's levels against the substrate's, from where a common vacuum level puts them."}, "search": ["the learned potential PET-MAD, with D3's dispersion, relaxed 32 placings, and has a work of separation of 0.85 J/m² for this one", "Si ends, before relaxing and in one cell of its face, in Si, Si at 1.4 Å, Si at 2.7 Å", "MoS₂ ends, before relaxing and in one cell of its face, in S, Mo at 1.6 Å", "the far face of Si, away from the interface, is capped with hydrogen, which the count of atoms includes"], "other_endings": [], "bonding": "shortest distance across 2.33 Å (S–Si, the film's atom first); contacts within 1.17 times their covalent radii and 0.7 Å of both atoms' shortest: S–Si 6.8 per nm² at 2.33–2.42 Å", "structure": {"cell_A": [[3.84, 3.84, 0.0], [-7.681, 3.84, 0.0], [0.0, 0.0, 60.48]], "symbols": "Si Si Si Si Si Si Si Si Si Si Si Si Si Si Si Si Si H H Si Si Si Si Si Si Si Si Si Si Si Si Si Si Si Si Si H H Si Si Si Si Si Si Si Si Si Si Si Si Si Si Si Si Si H H S Mo S S Mo S S Mo S S Mo S S Mo S S Mo S S Mo S S Mo S S Mo S S Mo S S Mo S S Mo S S Mo S S Mo S S Mo S S Mo S S Mo S S Mo S S Mo S S Mo S", "substrate_atoms": 57, "positions_from_the_learned_potential_A": [[-1.92, 6.06, 8.34], [-3.84, 5.74, 9.64], [-3.84, 3.82, 10.99], [-1.92, 3.84, 12.35], [-1.92, 5.76, 13.7], [-3.84, 5.76, 15.06], [-3.84, 3.84, 16.42], [-1.92, 3.84, 17.78], [-1.92, 5.76, 19.13], [-3.84, 5.76, 20.49], [-3.84, 3.84, 21.85], [-1.92, 3.84, 23.21], [-1.92, 5.76, 24.56], [-3.83, 5.71, 25.89], [-3.83, 3.84, 27.32], [-1.94, 3.9, 28.75], [-1.52, 5.86, 29.97], [-5.77, 3.69, 8.12], [-1.92, 5.5, 6.97], [1.92, 2.22, 8.34], [-0.0, 1.9, 9.64], [-3.84, 7.66, 10.99], [-5.76, 3.84, 12.35], [1.92, 1.92, 13.7], [0.0, 1.92, 15.06], [0.0, 0.0, 16.42], [-5.76, 3.84, 17.78], [-5.76, 5.76, 19.13], [0.0, 1.92, 20.49], [-7.68, 3.84, 21.85], [-5.76, 3.84, 23.21], [1.92, 1.92, 24.56], [-0.01, 1.93, 25.94], [-3.87, 7.61, 27.21], [-5.81, 3.83, 28.58], [1.24, 1.92, 29.76], [1.91, 3.69, 8.12], [-5.76, 5.5, 6.97], [-1.92, 2.22, 8.34], [-0.0, 5.74, 9.64], [0.0, 3.82, 10.99], [1.92, 3.84, 12.35], [-1.92, 1.92, 13.7], [-3.84, 1.92, 15.06], [0.0, 3.84, 16.42], [1.92, 3.84, 17.78], [-1.92, 1.92, 19.13], [-3.84, 1.92, 20.49], [0.0, 3.84, 21.85], [1.92, 3.84, 23.21], [-1.92, 1.92, 24.56], [-3.84, 1.94, 25.92], [-0.03, 3.9, 27.31], [1.95, 3.86, 28.62], [-1.17, 1.92, 29.82], [-1.93, 3.69, 8.12], [-1.92, 1.66, 6.97], [-4.52, 6.88, 53.51], [-2.74, 6.36, 51.96], [-4.52, 6.88, 50.41], [-2.73, 6.36, 47.36], [-4.51, 6.89, 45.81], [-2.73, 6.36, 44.26], [-4.51, 6.88, 41.15], [-2.73, 6.36, 39.6], [-4.51, 6.88, 38.05], [-2.75, 6.38, 35.07], [-4.5, 6.89, 33.51], [-2.68, 6.28, 31.92], [-2.98, 1.5, 53.51], [-1.2, 0.98, 51.96], [-2.98, 1.51, 50.41], [-1.19, 0.99, 47.36], [-2.97, 1.51, 45.81], [-1.19, 0.99, 44.26], [-2.98, 1.51, 41.15], [-1.19, 0.99, 39.6], [-2.98, 1.51, 38.05], [-1.2, 0.96, 35.09], [-3.01, 1.52, 33.55], [-1.24, 1.07, 31.97], [0.09, 2.27, 53.51], [-5.81, 5.59, 51.96], [0.09, 2.27, 50.41], [-5.8, 5.6, 47.36], [0.1, 2.28, 45.81], [-5.8, 5.6, 44.26], [0.09, 2.27, 41.15], [-5.8, 5.59, 39.6], [0.1, 2.27, 38.05], [-5.78, 5.59, 35.06], [0.08, 2.27, 33.55], [-5.84, 5.6, 31.95], [-5.29, 3.81, 53.51], [-3.5, 3.29, 51.96], [-5.29, 3.81, 50.41], [-3.49, 3.29, 47.36], [-5.28, 3.81, 45.81], [-3.49, 3.29, 44.26], [-5.28, 3.81, 41.15], [-3.5, 3.29, 39.6], [-5.28, 3.81, 38.05], [-3.53, 3.29, 35.1], [-5.28, 3.78, 33.5], [-3.48, 3.28, 31.98], [-2.22, 4.58, 53.51], [-0.43, 4.06, 51.96], [-2.21, 4.58, 50.41], [-0.42, 4.06, 47.36], [-2.21, 4.58, 45.81], [-0.42, 4.06, 44.26], [-2.21, 4.58, 41.15], [-0.43, 4.06, 39.6], [-2.21, 4.58, 38.05], [-0.43, 4.05, 35.12], [-2.21, 4.56, 33.55], [-0.42, 4.06, 32.01]], "relaxed_positions_A": [[-1.92, 6.06, 8.34], [-3.84, 5.74, 9.64], [-3.84, 3.82, 10.99], [-1.92, 3.84, 12.35], [-1.92, 5.76, 13.7], [-3.84, 5.76, 15.06], [-3.84, 3.84, 16.42], [-1.92, 3.84, 17.78], [-1.92, 5.76, 19.13], [-3.84, 5.76, 20.49], [-3.84, 3.84, 21.85], [-1.92, 3.84, 23.21], [-1.92, 5.76, 24.56], [-3.84, 5.73, 25.9], [-3.84, 3.86, 27.33], [-1.91, 3.93, 28.71], [-1.47, 5.84, 29.99], [-5.77, 3.69, 8.12], [-1.92, 5.5, 6.97], [1.92, 2.22, 8.34], [-0.0, 1.9, 9.64], [-3.84, 7.66, 10.99], [-5.76, 3.84, 12.35], [1.92, 1.92, 13.7], [0.0, 1.92, 15.06], [0.0, 0.0, 16.42], [-5.76, 3.84, 17.78], [-5.76, 5.76, 19.13], [0.0, 1.92, 20.49], [-7.68, 3.84, 21.85], [-5.76, 3.84, 23.21], [1.92, 1.92, 24.56], [-0.01, 1.94, 25.95], [-3.87, 7.63, 27.23], [-5.82, 3.83, 28.63], [1.2, 1.95, 29.74], [1.91, 3.69, 8.12], [-5.76, 5.5, 6.97], [-1.92, 2.22, 8.34], [-0.0, 5.74, 9.64], [0.0, 3.82, 10.99], [1.92, 3.84, 12.35], [-1.92, 1.92, 13.7], [-3.84, 1.92, 15.06], [0.0, 3.84, 16.42], [1.92, 3.84, 17.78], [-1.92, 1.92, 19.13], [-3.84, 1.92, 20.49], [0.0, 3.84, 21.85], [1.92, 3.84, 23.21], [-1.92, 1.92, 24.56], [-3.84, 1.97, 25.91], [-0.01, 3.93, 27.29], [1.93, 3.91, 28.64], [-1.2, 1.97, 29.83], [-1.93, 3.69, 8.12], [-1.92, 1.66, 6.97], [-4.49, 6.79, 53.7], [-2.71, 6.27, 52.15], [-4.49, 6.79, 50.6], [-2.7, 6.27, 47.56], [-4.48, 6.79, 46.01], [-2.7, 6.27, 44.45], [-4.49, 6.79, 41.34], [-2.7, 6.27, 39.79], [-4.49, 6.79, 38.24], [-2.71, 6.24, 35.11], [-4.5, 6.78, 33.61], [-2.66, 6.19, 31.97], [-2.96, 1.41, 53.7], [-1.17, 0.89, 52.15], [-2.96, 1.41, 50.6], [-1.16, 0.89, 47.56], [-2.95, 1.42, 46.01], [-1.16, 0.9, 44.45], [-2.95, 1.41, 41.34], [-1.17, 0.89, 39.79], [-2.95, 1.41, 38.24], [-1.18, 0.85, 35.16], [-2.97, 1.38, 33.6], [-1.21, 0.93, 32.01], [0.11, 2.18, 53.7], [-5.78, 5.5, 52.15], [0.11, 2.18, 50.6], [-5.77, 5.5, 47.56], [0.12, 2.18, 46.01], [-5.77, 5.5, 44.45], [0.12, 2.18, 41.34], [-5.78, 5.5, 39.79], [0.12, 2.18, 38.24], [-5.78, 5.46, 35.12], [0.08, 2.15, 33.6], [-5.82, 5.52, 32.01], [-5.26, 3.71, 53.7], [-3.48, 3.19, 52.15], [-5.26, 3.72, 50.6], [-3.47, 3.2, 47.56], [-5.25, 3.72, 46.01], [-3.47, 3.2, 44.45], [-5.26, 3.72, 41.34], [-3.47, 3.2, 39.79], [-5.26, 3.72, 38.24], [-3.51, 3.17, 35.14], [-5.26, 3.68, 33.56], [-3.47, 3.14, 32.02], [-2.19, 4.48, 53.7], [-0.41, 3.96, 52.15], [-2.19, 4.48, 50.6], [-0.4, 3.97, 47.56], [-2.18, 4.49, 46.01], [-0.4, 3.97, 44.45], [-2.18, 4.48, 41.34], [-0.4, 3.96, 39.79], [-2.18, 4.49, 38.24], [-0.42, 3.93, 35.16], [-2.19, 4.43, 33.59], [-0.42, 3.92, 32.04]], "largest_force_eV_per_A": 0.064}, "run_times": ["structure search with the learned potential PET-MAD and D3 (117 atoms): 161 s on 16 vCPUs (AMD EPYC).", "r²SCAN+rVV10 potentials and edges of a bulk crystal in our DFT code, 2 runs (2 to 6 atoms): 5 s each on 16 vCPUs (Intel Xeon).", "HSE06 band edges of a bulk crystal in our DFT code, 2 runs (2 to 6 atoms): 6 s each on 16 vCPUs (AMD EPYC, Intel Xeon).", "r²SCAN+rVV10 relaxation of a slab in our DFT code, 3 runs (57 to 117 atoms): 27 to 241 s each on 16 vCPUs (AMD EPYC, Intel Xeon).", "r²SCAN+rVV10 single point of a slab in our DFT code, 3 runs (57 to 117 atoms): 19 to 93 s each on 16 vCPUs (AMD EPYC)."]}